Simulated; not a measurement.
{"formula": "NaSr3TaS6", "space_group": "R-3c", "property": "band gap", "method": {"name": "HSE06, without phonons or spin–orbit coupling, but for the values that name the coupling", "program": "dft", "known_error": "In our tests on 150 semiconductors to which it gave 1 to 4 eV, HSE06 missed the measured gap by 0.3 eV on average, and was up to about 1 eV too narrow in ionic ones."}, "notes": ["The change that spin–orbit coupling makes to the gap is from HSE06 made self-consistent with it.", "In our tests on 16 gaps under 4 eV, HSE06 with the coupling was 0.2 eV narrower than measured on average, and it can be 1 eV narrower in an ionic crystal."], "values": {"band_gap_eV": 2.18, "gap_type": "direct", "valence_top_at": "Γ", "conduction_bottom_at": "Γ", "least_direct_gap_eV": 2.18, "band_gap_with_spin_orbit_eV": 2.01, "least_direct_gap_with_spin_orbit_eV": 2.01}, "structure": {"cell": {"a": 11.465, "c": 13.835}, "sites": [["Na", "6a", 0, 0, 0.25], ["Sr", "18e", 0.3735, 0, 0.25], ["Ta", "6b", 0, 0, 0], ["S", "36f", 0.0292, 0.1878, 0.3967]], "relaxed_in": "r²SCAN", "starting_structure": "a guess, made by putting other elements into another crystal's structure, and relaxing or resizing it with learned potentials"}, "ground_state": {"method": "r²SCAN", "program": "dft", "energy_above_hull_meV_per_atom": 6, "band_gap_eV": 1.64, "band_gap_with_spin_orbit_eV": 1.49, "magnetic_order": "none"}, "run_times": {"this_property": ["HSE06 single point with band energies (22 atoms, 3×3×3 k-mesh, bands at 3 k-points): 22 s on 16 vCPUs (AMD EPYC).", "HSE06 single point (22 atoms, 2×2×2 k-mesh): 6 s on 16 vCPUs (AMD EPYC).", "HSE06+SOC single point (22 atoms, 2×2×2 k-mesh): 32 s on 16 vCPUs (AMD EPYC).", "Together these used 16 vCPU-minutes."]}}